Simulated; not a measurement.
{"material": "Fm-3m Na₂Se(111) on P6₃mc CdSe(10-10)", "family": "junctions of semiconductors and insulators", "design": {"substrate": "CdSe", "film": "Na2Se", "fit": 1}, "method": "One abrupt interface between two stoichiometric slabs in vacuum, at 0 K, with the film strained to the substrate. Indices are on the axes of each space group's standard setting. Each crystal was relaxed beforehand in r²SCAN+rVV10 in VASP. The learned potential PET-MAD ranked its faces and endings, and with D3 chose the arrangement, and but for magnetic metals and some other magnets set the film's thinning and inner displacements and each slab's far face, which DFT holds as they are. r²SCAN+rVV10 in our DFT code (PAW, 480 eV, dipole correction) relaxed up to 6 Å on each side of the interface, and the same atoms of each slab alone, for up to three pairs of endings. The values are those of the pair with the highest work of separation less the cost of its two cuts, which is the potential's less what the bare slabs gain in DFT. Band edges are those of the unstrained bulk crystals in HSE06, plus any spin–orbit shift from r²SCAN in VASP, lined up by the atoms' potentials in each slab's middle, and followed to the interface along any field there.", "check_against_measurements": {"summary": "The valence offsets were compared with published measurements on 103 pairs, whatever face was measured, and the conduction offsets on 40, many of them derived from measured gaps. They were 0.91 and 0.93 eV off (root mean square). Half of the valence offsets were within 0.38 eV, but 19 missed by over 1 eV, and the worst by 3.9 eV. Sorted afterwards, those with a face that is said to be made neutral by a partly filled plane, or with a warning of a field, did no better than predicting no change, and those with a gap of over 6 eV were about 1.2 eV off. The work and the dipole are unchecked. About a fifth of the library was added after this comparison: most of its magnets, ordered alloys and semimetals, every crystal of over 24 atoms, and those with Pr, Nd or a noble gas.", "properties": {"valence offset": {"bar": "missed, with a mean error in a change of 0.92 eV, against a bar of 0.35 and 1.76 for predicting no change", "least_change_taken_as_resolved": "0.95 eV"}, "conduction offset": {"bar": "missed, with a mean error in a change of 0.70 eV, against a bar of 0.35 and 1.42 for predicting no change", "least_change_taken_as_resolved": "0.95 eV"}}}, "known_limit": "Our DFT code often warns that a k-mesh, which is shifted off Γ, lacks the crystal's symmetry. For 107 bulk crystals with that warning, the HSE06 gaps were within 0.1 eV of VASP's. Its effect on the slabs is untested.", "warnings": ["Nothing tests how far the two crystals would react in time, or whether this interface could be grown. Other faces, endings or oxygen contents can give very different values."], "substrate": {"formula": "CdSe", "space_group": "P6_3mc", "lattice_lengths_A": [4.328, 4.328, 7.049], "face": "(10-10)", "cells_in_the_ending": 1, "outer_planes_before_relaxing": "CdSe, CdSe at 1.2 Å", "on_the_relaxed_bare_face": "each element's outermost atom lies at a depth of 0.0 Å for Se and 0.8 Å for Cd", "hse06_gap_eV": 1.46, "r2scan_rvv10_gap_without_spin_orbit_coupling_eV": 1.08, "spin_orbit_coupling_included": true, "bare_ionisation_energy_eV": 6.23, "bare_electron_affinity_eV": 4.77}, "film": {"formula": "Na2Se", "space_group": "Fm-3m", "lattice_lengths_A": [6.736, 6.736, 6.736], "face": "(111)", "cells_in_the_ending": 1, "outer_planes_before_relaxing": "Na, Se at 1.0 Å, Na at 1.9 Å", "on_the_relaxed_bare_face": "each element's outermost atom lies at a depth of 0.0 Å for Na and 0.8 Å for Se", "note": "The lattice lengths are the unstrained crystal's, and the bare levels the strained film's.", "hse06_gap_eV": 2.95, "r2scan_rvv10_gap_without_spin_orbit_coupling_eV": 2.66, "spin_orbit_coupling_included": true, "bare_ionisation_energy_eV": 4.6, "bare_electron_affinity_eV": 1.65}, "fit": "3 cells of Na₂Se(111) on 2 of CdSe(10-10), with [11-2] along [1-21-3], in 61.0 Å² and 93 atoms; the film is strained by +4.9% and −1.3% in the plane and −0.9% along its normal", "values": {"valence_offset_eV": -0.51, "conduction_offset_eV": 0.98, "work_of_separation_J_per_m2": 0.42, "shortest_distance_across_A": 2.78, "interface_dipole_eV": -2.14, "alignment": "straddling (type I), with the lower conduction edge in CdSe and the higher valence edge in CdSe"}, "standard_errors": {}, "definitions": {"valence_offset_eV": "The film's valence edge less the substrate's.", "conduction_offset_eV": "The film's conduction edge less the substrate's.", "work_of_separation_J_per_m2": "The energy to part the interface into two relaxed slabs, with the film still strained.", "shortest_distance_across_A": "The shortest distance between an atom of the substrate and one of the film.", "interface_dipole_eV": "How far joining raises the film's levels against the substrate's, from where a common vacuum level puts them."}, "search": ["the learned potential PET-MAD, with D3's dispersion, relaxed 32 placings, and has a work of separation of 0.50 J/m² for this one", "CdSe ends, before relaxing and in one cell of its face, in CdSe, CdSe at 1.2 Å", "Na₂Se ends, before relaxing and in one cell of its face, in Na, Se at 1.0 Å, Na at 1.9 Å"], "other_endings": [], "bonding": "shortest distance across 2.78 Å (Se–Cd, the film's atom first); contacts within 1.17 times their covalent radii and 0.7 Å of both atoms' shortest: Se–Cd 3.3 per nm² at 2.78 Å, Na–Se 6.6 per nm² at 3.00–3.09 Å, Na–Cd 8.2 per nm² at 3.23–3.29 Å", "structure": {"cell_A": [[4.328, 7.049, 0.0], [-4.328, 7.049, 0.0], [0.0, 0.0, 53.76]], "symbols": "Cd Se Cd Se Cd Se Cd Se Cd Se Cd Se Cd Se Cd Se Cd Se Cd Se Cd Se Cd Se Cd Se Cd Se Cd Se Cd Se Cd Se Cd Se Cd Se Cd Se Cd Se Cd Se Cd Se Cd Se Na Se Na Na Se Na Na Se Na Na Se Na Na Se Na Na Se Na Na Se Na Na Se Na Na Se Na Na Se Na Na Se Na Na Se Na Na Se Na Na Se Na Na Se Na", "substrate_atoms": 48, "positions_from_the_learned_potential_A": [[2.17, 6.54, 8.07], [2.16, 4.15, 7.24], [0.0, 3.52, 8.59], [0.0, 0.8, 8.71], [0.0, 14.05, 11.23], [-0.0, 11.4, 11.14], [-2.16, 10.57, 12.42], [-2.16, 7.92, 12.42], [2.16, 7.05, 14.92], [2.16, 4.39, 14.92], [0.0, 3.52, 16.17], [0.0, 0.87, 16.17], [-0.0, 14.1, 18.67], [-0.0, 11.44, 18.67], [-2.16, 10.57, 19.91], [-2.16, 7.92, 19.91], [2.16, 7.05, 22.41], [2.16, 4.39, 22.41], [0.0, 3.61, 23.71], [0.01, 0.96, 23.53], [4.3, 7.02, 25.91], [-0.37, 11.4, 26.26], [-2.49, 9.94, 27.43], [-2.05, 7.39, 27.24], [-2.16, 6.54, 8.07], [-2.16, 4.15, 7.24], [0.0, 10.57, 8.59], [0.0, 7.85, 8.71], [0.0, 7.0, 11.23], [-0.0, 4.35, 11.14], [2.16, 10.57, 12.42], [2.16, 7.92, 12.42], [-2.16, 7.05, 14.92], [-2.16, 4.39, 14.92], [0.0, 10.57, 16.17], [0.0, 7.92, 16.17], [-0.0, 7.05, 18.67], [-0.0, 4.39, 18.67], [2.16, 10.57, 19.91], [2.16, 7.92, 19.91], [-2.16, 7.05, 22.41], [-2.16, 4.39, 22.41], [-0.0, 10.61, 23.73], [0.01, 7.96, 23.59], [0.31, 7.13, 26.05], [0.04, 4.44, 26.28], [-2.35, 3.9, 27.36], [2.34, 8.27, 27.22], [0.02, 14.07, 46.52], [-1.44, 7.02, 45.69], [-2.88, 9.37, 44.69], [-1.42, 7.01, 42.76], [-2.87, 9.37, 41.81], [-0.0, 14.06, 40.85], [-2.85, 9.37, 38.9], [0.01, 14.07, 37.95], [-1.44, 7.02, 37.0], [-4.3, 7.02, 35.05], [-1.43, 7.02, 34.1], [1.43, 2.36, 33.14], [-1.43, 7.04, 31.16], [1.45, 2.5, 30.17], [4.23, 7.03, 29.16], [0.02, 9.37, 46.52], [2.89, 9.37, 45.69], [1.44, 11.72, 44.69], [-1.42, 2.31, 42.76], [1.46, 11.72, 41.81], [-0.0, 9.37, 40.85], [-2.85, 4.67, 38.9], [0.01, 9.37, 37.95], [2.88, 9.37, 37.0], [0.03, 9.37, 35.05], [2.9, 9.37, 34.1], [1.45, 11.69, 33.12], [2.91, 9.33, 31.14], [1.49, 11.61, 30.04], [0.13, 9.0, 29.16], [0.02, 4.67, 46.52], [-1.44, 11.72, 45.69], [1.44, 7.02, 44.69], [-1.42, 11.71, 42.76], [1.46, 7.02, 41.81], [-0.0, 4.67, 40.85], [1.47, 7.02, 38.9], [0.01, 4.67, 37.95], [-1.44, 11.71, 37.0], [0.03, 4.67, 35.05], [-1.43, 11.72, 34.1], [1.42, 7.01, 33.3], [-1.36, 11.72, 31.18], [1.43, 6.95, 30.58], [0.05, 4.94, 29.28]], "relaxed_positions_A": [[2.17, 6.54, 8.07], [2.16, 4.15, 7.24], [0.0, 3.52, 8.59], [0.0, 0.8, 8.71], [0.0, 14.05, 11.23], [-0.0, 11.4, 11.14], [-2.16, 10.57, 12.42], [-2.16, 7.92, 12.42], [2.16, 7.05, 14.92], [2.16, 4.39, 14.92], [0.0, 3.52, 16.17], [0.0, 0.87, 16.17], [0.0, 14.1, 18.67], [0.0, 11.44, 18.67], [-2.16, 10.57, 19.91], [-2.16, 7.92, 19.91], [2.16, 7.05, 22.41], [2.16, 4.39, 22.41], [-0.0, 3.61, 23.73], [0.01, 0.96, 23.51], [4.29, 7.02, 25.9], [-0.38, 11.41, 26.26], [-2.48, 9.95, 27.44], [-2.06, 7.4, 27.21], [-2.16, 6.54, 8.07], [-2.16, 4.15, 7.24], [0.0, 10.57, 8.59], [0.0, 7.85, 8.71], [0.0, 7.0, 11.23], [-0.0, 4.35, 11.14], [2.16, 10.57, 12.42], [2.16, 7.92, 12.42], [-2.16, 7.05, 14.92], [-2.16, 4.39, 14.92], [0.0, 10.57, 16.17], [0.0, 7.92, 16.17], [0.0, 7.05, 18.67], [0.0, 4.39, 18.67], [2.16, 10.57, 19.91], [2.16, 7.92, 19.91], [-2.16, 7.05, 22.41], [-2.16, 4.39, 22.41], [-0.0, 10.61, 23.74], [0.01, 7.97, 23.56], [0.3, 7.13, 26.03], [0.04, 4.44, 26.28], [-2.36, 3.92, 27.37], [2.33, 8.29, 27.17], [0.03, 14.07, 46.55], [-1.43, 7.02, 45.72], [-2.87, 9.37, 44.71], [-1.4, 7.02, 42.79], [-2.86, 9.37, 41.83], [0.01, 14.07, 40.88], [-2.84, 9.37, 38.93], [0.03, 14.07, 37.98], [-1.43, 7.02, 37.03], [-4.28, 7.02, 35.07], [-1.42, 7.02, 34.12], [1.44, 2.36, 33.17], [-1.42, 7.05, 31.18], [1.45, 2.49, 30.16], [4.21, 7.04, 29.15], [0.03, 9.37, 46.55], [2.9, 9.37, 45.72], [1.46, 11.72, 44.71], [-1.4, 2.32, 42.79], [1.47, 11.72, 41.83], [0.01, 9.37, 40.88], [-2.84, 4.67, 38.93], [0.03, 9.37, 37.98], [2.9, 9.37, 37.03], [0.04, 9.37, 35.07], [2.91, 9.37, 34.12], [1.47, 11.69, 33.15], [2.92, 9.33, 31.17], [1.49, 11.62, 30.03], [0.13, 9.0, 29.16], [0.03, 4.67, 46.55], [-1.43, 11.72, 45.72], [1.46, 7.02, 44.71], [-1.4, 11.72, 42.79], [1.47, 7.02, 41.83], [0.01, 4.67, 40.88], [1.49, 7.02, 38.93], [0.03, 4.67, 37.98], [-1.43, 11.72, 37.03], [0.04, 4.67, 35.07], [-1.42, 11.72, 34.12], [1.43, 7.01, 33.31], [-1.35, 11.73, 31.2], [1.44, 6.96, 30.57], [0.06, 4.94, 29.3]], "largest_force_eV_per_A": 0.036}, "run_times": ["structure search with the learned potential PET-MAD and D3 (93 atoms): 128 s on 16 vCPUs (AMD EPYC).", "r²SCAN+rVV10 potentials and edges of a bulk crystal in our DFT code, 2 runs (3 to 4 atoms): 4 to 6 s each on 16 vCPUs (AMD EPYC).", "HSE06 band edges of a bulk crystal in our DFT code, 2 runs (3 to 4 atoms): 5 to 26 s each on 16 vCPUs (AMD EPYC, Intel Xeon).", "r²SCAN+rVV10 relaxation of a slab in our DFT code, 3 runs (45 to 93 atoms): 31 to 201 s each on 16 vCPUs (Intel Xeon).", "r²SCAN+rVV10 single point of a slab in our DFT code, 3 runs (45 to 93 atoms): 51 to 443 s each on 16 vCPUs (Intel Xeon)."]}